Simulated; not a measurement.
{"material": "Fm-3m Co₂FeAl(110) on P2₁/m Bi₂In₄S₉(001)", "family": "metals on semiconductors and insulators", "design": {"substrate": "Bi2In4S9", "film": "Co2FeAl", "fit": 1}, "method": "One abrupt interface between two stoichiometric slabs in vacuum, at 0 K, with the film strained to the substrate. Indices are on the axes of each space group's standard setting. Each crystal was relaxed beforehand in r²SCAN+rVV10 in VASP. The learned potential PET-MAD ranked its faces and endings, and with D3 chose the arrangement, and but for magnetic metals and some other magnets set the film's thinning and inner displacements and each slab's far face, which DFT holds as they are. r²SCAN+rVV10 in our DFT code (PAW, 480 eV, dipole correction) relaxed up to 6 Å on each side of the interface, and the same atoms of each slab alone, for up to three pairs of endings. The values are those of the pair with the highest work of separation less the cost of its two cuts, which is the potential's less what the bare slabs gain in DFT. Band edges are those of the unstrained bulk crystals in HSE06, plus any spin–orbit shift, lined up by the atoms' potentials in each slab's middle, and followed to the interface along any field there. The spin–orbit shifts of Bi₂In₄S₉ are HSE06's own, on that build. They're how far the whole zone's edges move, against the mean potential, when the coupling is turned on.", "check_against_measurements": {"summary": "The barriers were compared with published measurements on 249 pairs, whatever face was measured and with a pair's two barriers related by its measured gap, and were 0.45 eV off for electrons and 0.53 for holes (root mean square), with the largest misses on wide gaps. Their differences between two substrates under one metal beat predicting none, though for electrons only narrowly without the gaps of over 5 eV, but those between two metals on one substrate didn't: they were 0.44 eV off against 0.38, though 70% of those measured at 0.2 eV or more had the right sign. The works were compared with those of 62 pairs, mostly from liquid drops on ceramics or glass and then raised by 28% (the median by which the solid metals' calculated surface energies exceed their liquids' measured surface tensions), and were 0.76 J/m² too high on average, most of all on nitrides, SiC and diamond, and their differences were worse than predicting none (1.04 against 0.54 J/m²). The dipole is unchecked. Where two metals' barriers were calculated to differ by 0.65 eV or more, the measured difference was typically a third of that, so a ranking of metals is the calculation's, and may not hold in real contacts. The 25 electron barriers that were calculated at 0.6 eV or less, with 1.5 eV or more for holes, were 0.5 eV too low on average. About a fifth of the library was added after this comparison: most of its magnets, ordered alloys and semimetals, every crystal of over 24 atoms, and those with Pr, Nd or a noble gas. Eleven electron barriers with those metals, seven of them Cr's, were then 0.77 eV off, or 0.43 without Cr on BN, which was 2.2 eV too low. Three more were stopped unfinished.", "properties": {"electron barrier": {"bar": "missed, with an error in a change of substrate of 0.63 eV, against a bar of 0.40 and 1.31 for predicting no change", "least_change_taken_as_resolved": "0.65 eV"}, "hole barrier": {"bar": "missed, with an error in a change of substrate of 0.80 eV, against a bar of 0.40 and 1.71 for predicting no change", "least_change_taken_as_resolved": "0.8 eV"}}, "failed": {"a barrier's change between two metals on one substrate": "an error of 0.44 eV, against a bar of 0.40 and 0.38 for predicting no change", "work of separation": "an error in a change of 1.04 J/m², against a bar of 0.45 and 0.54 for predicting no change"}}, "known_limit": "Against measurements of liquid metals on crystals with a gap, this method's works of separation did worse than predicting no change. They are those of ideal, clean faces, and can be many times the measured ones, above all on diamond, SiC and nitrides.", "warnings": ["Only those faces of Bi₂In₄S₉ that have small cells were tried, so it may have one of lower energy.", "Nothing tests how far the two crystals would react in time, or whether this interface could be grown. Other faces, endings or oxygen contents can give very different values."], "caution": "Some of these results are doubtful; see the notes after them.", "substrate": {"formula": "Bi2In4S9", "space_group": "P2_1/m", "lattice_lengths_A": [11.127, 3.925, 16.244], "face": "(001)", "cells_in_the_ending": 1, "outer_planes_before_relaxing": "S, BiS at 0.4 Å, In at 0.8 Å, S at 1.8 Å", "on_the_relaxed_bare_face": "each element's outermost atom lies at a depth of 0.0 Å for S, 0.9 Å for In and 1.4 Å for Bi", "hse06_gap_eV": 2.17, "r2scan_rvv10_gap_without_spin_orbit_coupling_eV": 2.06, "spin_orbit_coupling_included": true, "bare_ionisation_energy_eV": 6.45, "bare_electron_affinity_eV": 4.27}, "film": {"formula": "Co2FeAl", "space_group": "Fm-3m", "lattice_lengths_A": [5.644, 5.644, 5.644], "face": "(110)", "cells_in_the_ending": 1, "outer_planes_before_relaxing": "Co₂FeAl, Co₂FeAl at 2.0 Å", "on_the_relaxed_bare_face": "each element's outermost atom lies at a depth of 0.0 Å for Al, 0.1 Å for Co and 0.2 Å for Fe", "note": "The lattice lengths are the unstrained crystal's, and the bare levels the strained film's.", "bare_work_function_eV": 4.85}, "fit": "2 cells of Co₂FeAl(110) on 1 of Bi₂In₄S₉(001), with [1-10] along [010], in 43.7 Å² and 108 atoms; the film is strained by −1.4% and −1.7% in the plane and +1.7% along its normal", "values": {"electron_barrier_eV": 0.36, "hole_barrier_eV": 1.82, "work_of_separation_J_per_m2": 2.05, "shortest_distance_across_A": 2.15, "interface_dipole_eV": 0.22}, "standard_errors": {}, "definitions": {"electron_barrier_eV": "The substrate's conduction edge less the Fermi level.", "hole_barrier_eV": "The Fermi level less the substrate's valence edge.", "work_of_separation_J_per_m2": "The energy to part the interface into two relaxed slabs, with the film still strained.", "shortest_distance_across_A": "The shortest distance between an atom of the substrate and one of the film.", "interface_dipole_eV": "How far joining raises the film's levels against the substrate's, from where a common vacuum level puts them."}, "search": ["the learned potential PET-MAD, with D3's dispersion, relaxed 30 placings of 3 pairs of endings, and has a work of separation of 1.77 J/m² for this one", "Bi₂In₄S₉ ends, before relaxing and in one cell of its face, in S, BiS at 0.4 Å, In at 0.8 Å, S at 1.8 Å", "Co₂FeAl ends, before relaxing and in one cell of its face, in Co₂FeAl, Co₂FeAl at 2.0 Å", "the potential has no spin, and was given Ni in place of Co and Cr in place of Fe", "in the search, ferromagnetic Co₂FeAl kept its bulk's structure throughout"], "other_endings": ["in the same DFT with Bi₂In₄S₉ ending in Bi, InS₂ at 0.3 Å, S at 0.7 Å, S at 2.6 Å, which ranks 0.30 J/m² behind: electron barrier 0.68 eV, hole barrier 1.50 eV, dipole +0.07 eV and work of separation 1.77 J/m², with a bare ionisation energy of 6.28 eV for Bi₂In₄S₉ and Fe–S nearest across (its joined cell's furthest atom, of S, moved 2.59 Å; less sure, for a rearranged joined cell)", "in the same DFT with Bi₂In₄S₉ ending in Bi, S at 0.3 Å, S at 2.6 Å, InS at 3.0 Å (the cut goes through a plane of InS₂, and leaves it partly filled, with S), which ranks 0.37 J/m² behind: electron barrier 1.52 eV, hole barrier 0.65 eV, dipole +0.78 eV and work of separation 1.76 J/m², with a bare ionisation energy of 4.73 eV for Bi₂In₄S₉ and Co–S nearest across (its joined cell's furthest atom, of Bi, moved 2.74 Å; less sure, for states deep in a bare slab's gap, a rearranged joined cell, a rearranged bare slab and the start of a reaction or of mixing)"], "bonding": "shortest distance across 2.15 Å (Co–S, the film's atom first); contacts within 1.17 times their covalent radii and 0.7 Å of both atoms' shortest: Co–S 9.2 per nm² at 2.15–2.62 Å, Fe–S 6.9 per nm² at 2.23–2.66 Å, Al–S 2.3 per nm² at 2.44 Å, Co–In 2.3 per nm² at 2.46 Å, Co–Bi 4.6 per nm² at 2.78–3.08 Å", "structure": {"cell_A": [[3.925, 0.0, 0.0], [0.0, 11.127, 0.0], [0.0, 0.0, 56.0]], "symbols": "S S Bi In S In S S S In Bi S S In S S In S S Bi In S S S In S In Bi S S S S Bi In S In S S S In Bi S S In S S In S S Bi In S S S In S In Bi S S Co Co Fe Al Co Co Fe Al Co Co Fe Al Co Co Fe Al Co Co Fe Al Co Co Fe Al Co Co Fe Al Co Co Fe Al Co Co Fe Al Co Co Fe Al Co Co Fe Al Co Co Fe Al", "substrate_atoms": 60, "positions_from_the_learned_potential_A": [[2.93, 2.21, 6.58], [0.99, 8.76, 7.1], [0.99, 0.07, 8.0], [0.97, 3.62, 7.47], [2.94, 5.41, 7.88], [2.95, 7.98, 8.7], [2.95, 10.5, 9.66], [0.98, 3.0, 9.94], [0.98, 7.21, 10.25], [2.94, 4.55, 10.33], [0.98, 10.96, 12.37], [2.94, 5.21, 12.7], [2.94, 1.67, 12.72], [0.98, 6.85, 12.75], [2.94, 8.85, 13.1], [0.98, 10.97, 14.96], [2.94, 1.84, 15.31], [0.98, 7.02, 15.34], [0.98, 3.49, 15.35], [2.94, 8.86, 15.68], [0.98, 4.77, 17.44], [2.94, 0.72, 17.56], [2.94, 6.06, 18.23], [0.98, 9.23, 19.08], [0.98, 0.73, 19.16], [0.98, 3.29, 19.55], [2.94, 4.76, 20.58], [2.94, 8.91, 20.88], [2.94, 0.43, 21.06], [0.98, 6.32, 21.4], [2.94, 3.59, 22.86], [0.98, 9.48, 23.2], [0.98, 1.0, 23.38], [0.98, 5.15, 23.68], [2.94, 6.63, 24.7], [2.94, 9.18, 25.09], [2.94, 0.69, 25.18], [0.98, 3.85, 26.03], [0.98, 9.19, 26.7], [2.94, 5.14, 26.82], [0.98, 1.05, 28.57], [2.94, 6.42, 28.9], [2.94, 2.89, 28.92], [0.98, 8.07, 28.94], [2.94, 10.07, 29.29], [0.98, 1.06, 31.16], [2.94, 3.06, 31.51], [0.98, 8.24, 31.54], [0.98, 4.71, 31.55], [2.94, 10.08, 31.88], [0.94, 6.18, 33.5], [2.96, 1.84, 33.7], [2.9, 7.12, 34.66], [1.01, 10.37, 34.88], [1.01, 1.81, 35.23], [0.9, 4.34, 35.52], [2.87, 5.31, 36.84], [3.01, 9.76, 36.63], [2.59, 1.35, 37.32], [0.94, 7.49, 37.49], [1.58, 2.06, 49.42], [1.58, 4.84, 49.42], [3.54, 3.45, 49.42], [3.54, 6.23, 49.42], [3.54, 4.84, 47.39], [3.54, 2.06, 47.39], [1.58, 6.23, 47.39], [1.58, 3.45, 47.39], [1.58, 2.06, 45.36], [1.58, 4.84, 45.36], [3.54, 3.45, 45.36], [3.54, 6.23, 45.36], [3.54, 4.84, 43.33], [3.54, 2.06, 43.33], [1.58, 6.23, 43.33], [1.58, 3.45, 43.33], [1.58, 2.06, 41.3], [1.58, 4.84, 41.3], [3.54, 3.45, 41.3], [3.54, 6.23, 41.3], [3.54, 4.84, 39.27], [3.54, 2.06, 39.27], [1.58, 6.23, 39.27], [1.58, 3.45, 39.27], [1.58, 7.62, 49.42], [1.58, 10.41, 49.42], [3.54, 9.01, 49.42], [3.54, 0.67, 49.42], [3.54, 10.41, 47.39], [3.54, 7.62, 47.39], [1.58, 0.67, 47.39], [1.58, 9.01, 47.39], [1.58, 7.62, 45.36], [1.58, 10.41, 45.36], [3.54, 9.01, 45.36], [3.54, 0.67, 45.36], [3.54, 10.41, 43.33], [3.54, 7.62, 43.33], [1.58, 0.67, 43.33], [1.58, 9.01, 43.33], [1.58, 7.62, 41.3], [1.58, 10.41, 41.3], [3.54, 9.01, 41.3], [3.54, 0.67, 41.3], [3.54, 10.41, 39.27], [3.54, 7.62, 39.27], [1.58, 0.67, 39.27], [1.58, 9.01, 39.27]], "relaxed_positions_A": [[2.93, 2.21, 6.58], [0.99, 8.76, 7.1], [0.99, 0.07, 8.0], [0.97, 3.62, 7.47], [2.94, 5.41, 7.88], [2.95, 7.98, 8.7], [2.95, 10.5, 9.66], [0.98, 3.0, 9.94], [0.98, 7.21, 10.25], [2.94, 4.55, 10.33], [0.98, 10.96, 12.37], [2.94, 5.21, 12.7], [2.94, 1.67, 12.72], [0.98, 6.85, 12.75], [2.94, 8.85, 13.1], [0.98, 10.97, 14.96], [2.94, 1.84, 15.31], [0.98, 7.02, 15.34], [0.98, 3.49, 15.35], [2.94, 8.86, 15.68], [0.98, 4.77, 17.44], [2.94, 0.72, 17.56], [2.94, 6.06, 18.23], [0.98, 9.23, 19.08], [0.98, 0.73, 19.16], [0.98, 3.29, 19.55], [2.94, 4.76, 20.58], [2.94, 8.91, 20.88], [2.94, 0.43, 21.06], [0.98, 6.32, 21.4], [2.94, 3.59, 22.86], [0.98, 9.48, 23.2], [0.98, 1.0, 23.38], [0.98, 5.15, 23.68], [2.94, 6.63, 24.7], [2.94, 9.18, 25.09], [2.94, 0.69, 25.18], [0.98, 3.85, 26.03], [0.98, 9.19, 26.7], [2.94, 5.14, 26.82], [0.98, 1.05, 28.57], [2.94, 6.42, 28.9], [2.94, 2.89, 28.92], [0.98, 8.07, 28.94], [2.94, 10.07, 29.29], [0.98, 1.06, 31.16], [2.94, 3.06, 31.51], [0.98, 8.24, 31.54], [0.98, 4.71, 31.55], [2.94, 10.08, 31.88], [0.99, 5.99, 33.61], [2.95, 1.91, 33.72], [2.95, 7.03, 34.67], [1.01, 10.36, 34.81], [0.99, 1.71, 35.27], [1.01, 4.23, 35.62], [2.97, 5.22, 36.94], [2.97, 9.6, 36.56], [3.03, 1.38, 37.44], [1.01, 7.74, 37.5], [1.05, 2.43, 49.33], [1.05, 5.21, 49.33], [3.02, 3.82, 49.33], [3.02, 6.6, 49.33], [3.02, 5.21, 47.3], [3.02, 2.43, 47.3], [1.05, 6.6, 47.3], [1.05, 3.82, 47.3], [1.05, 2.43, 45.27], [1.05, 5.21, 45.27], [3.02, 3.82, 45.27], [3.02, 6.6, 45.27], [3.01, 5.22, 43.28], [3.01, 2.41, 43.27], [1.05, 6.62, 43.27], [1.05, 3.81, 43.29], [1.05, 2.43, 41.24], [1.05, 5.2, 41.3], [3.01, 3.81, 41.31], [3.01, 6.63, 41.28], [3.01, 5.18, 39.4], [3.01, 2.46, 39.3], [1.05, 6.46, 39.33], [1.05, 3.84, 39.24], [1.05, 7.99, 49.33], [1.05, 10.77, 49.33], [3.02, 9.38, 49.33], [3.02, 1.04, 49.33], [3.02, 10.77, 47.3], [3.02, 7.99, 47.3], [1.05, 1.04, 47.3], [1.05, 9.38, 47.3], [1.05, 7.99, 45.27], [1.05, 10.77, 45.27], [3.02, 9.38, 45.27], [3.02, 1.04, 45.27], [3.01, 10.77, 43.23], [3.02, 8.01, 43.25], [1.05, 1.03, 43.26], [1.05, 9.4, 43.24], [1.05, 8.01, 41.21], [1.05, 10.8, 41.19], [3.01, 9.39, 41.17], [3.01, 1.04, 41.23], [3.01, 10.86, 39.03], [3.01, 7.97, 39.17], [1.04, 1.11, 39.18], [1.05, 9.47, 39.23]], "largest_force_eV_per_A": 0.073}, "notes_on_the_results": {"warnings": ["The comparison with measurements had no search of the whole zone, and took every spin–orbit shift from r²SCAN, so it doesn't test how the edges of Bi₂In₄S₉ are found here."]}, "run_times": ["structure search with the learned potential PET-MAD and D3 (108 atoms): 209 s on 16 vCPUs (AMD EPYC).", "r²SCAN+rVV10 potentials and edges of a bulk crystal in our DFT code (30 atoms): 28 s on 16 vCPUs (AMD EPYC).", "HSE06 band edges of a bulk crystal in our DFT code (30 atoms): 12 s on 60 vCPUs (AMD EPYC).", "r²SCAN+rVV10 relaxation of a slab in our DFT code, 7 runs (48 to 108 atoms): 57 to 2,533 s each on 16 vCPUs (AMD EPYC, Intel Xeon).", "r²SCAN+rVV10 single point of a slab in our DFT code, 3 runs (108 atoms): 333 to 436 s each on 60 vCPUs (AMD EPYC, Intel Xeon).", "r²SCAN+rVV10 single point of a slab in our DFT code, 4 runs (48 to 60 atoms): 90 to 215 s each on 16 vCPUs (AMD EPYC, Intel Xeon).", "HSE06 band edges of Bi₂In₄S₉, at listed points and over the zone, in our DFT code (30 atoms): 33 s on 16 vCPUs (AMD EPYC).", "HSE06 band edges of Bi₂In₄S₉ over the zone, without and with spin–orbit coupling, each started from r²SCAN, in our DFT code (30 atoms): 1,197 s on 16 vCPUs (Intel Xeon)."]}